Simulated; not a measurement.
{"formula": "Fr2P3", "space_group": "Fmmm", "property": "effective masses", "method": {"name": "r²SCAN+rVV10 without spin–orbit coupling or phonons, as the bare bands' conductivity masses, averaged over each edge's carriers at 300 K", "program": "The DFT code and BoltzTraP2 26.3.1", "known_error": "In our tests against HSE06 with spin–orbit coupling, r²SCAN's mean masses were 8% off for the electrons of 12 semiconductors and 13% off for the holes of nine, which were mostly too light."}, "notes": ["A carrier's mass is the harmonic mean over directions.", "The distance to the next band is the least at one k-point, among the states within 0.1 eV of the edge.", "Coordinates of k are in the reciprocal axes of the conventional cell.", "The remaining notes are on the crystal's structure and ground state.", "Nearly all the compounds of Fr from which the hull is built are copies of like elements' compounds, so a missing competing phase is likelier than usual."], "caution": "The crystal's structure or ground state is in some doubt; see the notes after the results.", "values": {"electron_mass_mₑ": 0.53, "electron_masses_by_direction_mₑ": {"along c": 0.33, "along b": 0.52, "along a": 1.5}, "electron_density_of_states_mass_mₑ": 0.62, "effective_density_of_conduction_states_at_300_K_per_cm3": 1.2e+19, "conduction_bottom_at": "zone-boundary point k = (0, 1, 0)", "distance_to_the_next_conduction_band_eV": 0.52, "hole_mass_mₑ": 0.94, "hole_masses_by_direction_mₑ": {"along b": 0.55, "along c": 0.95, "along a": 3.4}, "hole_density_of_states_mass_mₑ": 1.2, "effective_density_of_valence_states_at_300_K_per_cm3": 3.2e+19, "valence_top_at": "zone-boundary point k = (0, 1, 0)", "distance_to_the_next_valence_band_eV": 0.38}, "structure": {"cell": {"a": 9.55, "b": 10.189, "c": 15.083}, "sites": [["Fr", "8f", 0.25, 0.25, 0.25], ["Fr", "8h", 0, 0.2106, 0], ["P", "8i", 0, 0, 0.3564], ["P", "16n", 0.1944, 0, 0.4287]], "relaxed_in": "r²SCAN+rVV10", "starting_structure": "a guess, made by putting other elements into another crystal's structure, with its cell estimated from like compounds, by learned potentials and a fit to DFT's volumes"}, "ground_state": {"method": "r²SCAN+rVV10", "program": "dft", "energy_above_hull_meV_per_atom": 0, "magnetic_order": "none"}, "notes_on_the_results": {"notes": ["The remaining notes are on the crystal's structure and ground state.", "At its size, the gap in r²SCAN+rVV10 is typically 20 to 40% too narrow, by our tests, and can be under half the real one."]}, "run_times": {"this_property": ["r²SCAN+rVV10 single point with band energies, 5 runs (10 atoms, 75 k-points): from 14 s (bands at 32 k-points) to 39 s (bands at 239 k-points) on 16 vCPUs, summing to 2.1 min.", "r²SCAN+rVV10 single point with band energies (10 atoms, 75 k-points, bands at 9 k-points): 34 s on 4 vCPUs (Intel Xeon).", "BoltzTraP2, band interpolation and Boltzmann transport (10 atoms, 4 bands, 449 irreducible k-points): 10 s on 4 vCPUs (Intel Xeon).", "Together these used 37 vCPU-minutes."]}}